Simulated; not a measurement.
{"formula": "Ta2Al5Ge5", "space_group": "Cmcm", "property": "orbital make-up of the electronic states", "method": {"name": "r²SCAN, with Löwdin's projections of the states", "program": "our DFT code", "known_error": "In our tests on 61 crystals, our DFT code and VASP agreed within 0.05 eV on a centre and 1 point on a share nine times in ten, but another choice of orbitals often changes a share by 10 to 60% of itself, and typically moves a centre by 0.1 eV, or by 0.3 for an early metal's d and 0.7 for a metal's p."}, "notes": ["Our DFT code projects the states on free atoms' orbitals, made orthogonal by Löwdin's method, and our own script averages over energy, so counts and shares are approximate.", "A shell's centre is the mean energy of the middle 80% of its filled states, over all its element's atoms, and its marks are the means around their 10% and 90% points. Its count includes its share of the bonds, so a formally empty shell has one too.", "Energies are from the Fermi level, and states are counted down to −17 eV. A shell may have gaps between its marks, so its centre is a mean and needn't be a level. Weight in a distant band can pull a mark far out, and the centre too.", "Densities of states are of both spins, and are converged to about 5%, except beside narrow peaks and in dips. Those at the Fermi level are averaged over about 0.1 eV, so beside a steep edge they take in its tail.", "The rest of the states lies in shells that aren't named, such as most elements' outer s, or in no orbital, as between the atoms. Most metals' empty p shells aren't projected on, so their neighbours' counts and shares take in part of that weight.", "These states are calculated without spin–orbit coupling, which would split Ta 5d."], "values": {"filled_shells": {"Ta 5d": {"electrons_per_atom": 4.3, "centre_eV": -2.87, "lower_mark_eV": -6.7, "upper_mark_eV": -0.9}, "Al 3p": {"electrons_per_atom": 1.8, "centre_eV": -4.75, "lower_mark_eV": -10.4, "upper_mark_eV": -1.2}, "Ge 4s": {"electrons_per_atom": 1.3, "centre_eV": -8.84, "lower_mark_eV": -11.3, "upper_mark_eV": -3.4}, "Ge 4p": {"electrons_per_atom": 2.9, "centre_eV": -3.56, "lower_mark_eV": -7.2, "upper_mark_eV": -1.1}}, "states_at_the_fermi_level_per_eV_per_atom": 0.19, "mean_states_per_eV_per_atom_in_ranges_from_the_fermi_level": {"−1.5 to 0 eV": 0.35, "−0.3 to 0 eV": 0.2, "0 to 0.3 eV": 0.21, "0 to 1.5 eV": 0.33}, "shares_at_the_fermi_level_percent": {"Ge 4p": 35, "Al 3p": 22, "Ta 5d": 22, "Ge 4s": 6, "the rest": 14}, "states_at_the_fermi_level_per_eV_per_atom_of_its_element": {"Ta 5d": 0.26, "Al 3p": 0.1, "Ge 4s": 0.029, "Ge 4p": 0.16}}, "structure": {"cell": {"a": 5.569, "b": 13.194, "c": 11.547}, "sites": [["Ta", "8g", 0.2484, 0.1085, 0.25], ["Al", "4c", 0, 0.2907, 0.25], ["Al", "8f", 0, 0.0448, 0.6275], ["Al", "8f", 0, 0.3333, 0.5431], ["Ge", "4c", 0, 0.7821, 0.25], ["Ge", "8f", 0, 0.1571, 0.0508], ["Ge", "8f", 0, 0.462, 0.1321]], "relaxed_in": "r²SCAN", "starting_structure": "a guess, made by putting other elements into another crystal's structure, and relaxing or resizing it with learned potentials"}, "ground_state": {"method": "r²SCAN", "program": "our DFT code", "energy_above_hull_meV_per_atom": 99, "magnetic_order": "none"}, "notes_on_the_results": {"notes": ["Within 1.5 eV of the Fermi level the density of states, per eV and atom and averaged over about 0.1 eV, is highest (0.59) at −1.35 eV. Within 1.5 eV of the Fermi level it is lowest (0.19) at +0.05 eV."]}, "run_times": {"this_property": ["Our DFT code, r²SCAN single point with density of states (24 atoms, 147 k-points, 1,014-point k-mesh for the density of states): 44 s on 16 vCPUs (AMD EPYC)."]}}